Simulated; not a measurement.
{"series": "Wet etching of Si(SiH₃)₃–H by HF", "what_changes": "the number of explicit waters", "about": "These values are gathered from the members' own records, and the series may have further members that aren't given here. A pair of members is compared in the methods that have both. The methods disagree on it if two put it in opposite orders, each by more than any stated margin, and it's otherwise too close to tell if one is within that margin. Signs are counted likewise. A percentage is null where the mean size is within the margin. Agreement between methods doesn't show that they're right.", "quantities": [{"quantity": "the free-energy barrier at 25 °C, in kJ/mol, as the largest rise from the separate reactants, their complex or an intermediate", "methods_and_checks": ["Each cluster is a free molecule, whose name gives the bond that breaks after a dash, or as atoms 1 and 2 of its SMILES, and one step's rate isn't a film's etch rate. The functionals' values are def2-TZVPD single points by PySCF 2.15.1, in SMD water unless another continuum is named, on B3LYP-D4's structures, which a learned potential proposed, and with B3LYP-D4's vibrations. Any CCSD(T) is Psi4 1.11's DLPNO, with MP2's correction to the basis limit and ωB97M-V's solvation. The separate reactants are the cluster alone, and the etchant with its waters, each at 1 mol/L but for water, which is pure. Every method's barrier is along the path whose top is the lowest found by ωB97M-V, though it may start from a minimum beside that path, and every method's highest free energy is on that same path, which needn't be the lowest by the other methods. These calculations missed their check against measurements. ωB97M-V's barriers are 13 kJ/mol (17%) off on average for molecules in water, and order 49 of 53 clearly different pairs rightly, but its differences are about as far off as the measured ones are large. Against films' etch rates it's 27 kJ/mol (30%) off for Si, Ge and their compounds, and 44 (54%) too low for metals' oxides. It orders only 24 of 35 clear pairs of films rightly, and wrongly makes nitride faster than silica in dilute HF, and Ge slower than Si in H₂O₂."], "members": [{"member": "no further water molecules", "note": "Direct.", "ωB97M-V": 175.8, "PBE0-D3(BJ)": 174.8, "r²SCAN-D4": 162.8, "LC-ωPBE-D3(BJ)": 179.1, "CCSD(T)": 190.5, "ωB97M-V in C-PCM": 179.3}, {"member": "1 further water molecule", "note": "Direct.", "ωB97M-V": 153.4, "PBE0-D3(BJ)": 150.2, "r²SCAN-D4": 139.0, "LC-ωPBE-D3(BJ)": 162.8, "CCSD(T)": 168.6, "ωB97M-V in C-PCM": 170.5}, {"member": "2 further water molecules", "note": "Associative.", "ωB97M-V": 134.1, "PBE0-D3(BJ)": 125.5, "r²SCAN-D4": 113.3, "LC-ωPBE-D3(BJ)": 141.6, "CCSD(T)": 150.0, "ωB97M-V in C-PCM": 148.1}, {"member": "3 further water molecules", "note": "Direct.", "ωB97M-V": 106.3, "PBE0-D3(BJ)": 106.4, "r²SCAN-D4": 97.0, "LC-ωPBE-D3(BJ)": 109.7, "CCSD(T)": 124.8, "ωB97M-V in C-PCM": 117.1}, {"member": "4 further water molecules", "note": "Associative. Its record lists a doubt.", "ωB97M-V": 92.5, "PBE0-D3(BJ)": 89.0, "r²SCAN-D4": 85.7, "LC-ωPBE-D3(BJ)": 96.9, "CCSD(T)": 106.6, "ωB97M-V in C-PCM": 103.3}, {"member": "6 further water molecules", "note": "Associative.", "ωB97M-V": 94.9, "PBE0-D3(BJ)": 92.1, "r²SCAN-D4": 83.7, "LC-ωPBE-D3(BJ)": 100.2, "ωB97M-V in C-PCM": 107.9}], "agreement": {"margin": 4.0, "all methods": {"on_each_member's_sign": {"agree": 6, "disagree": 0}, "on_each_pair's_order": {"agree": 14, "disagree": 0, "too_close_to_tell": 1}}, "PBE0-D3(BJ) against ωB97M-V": {"on_each_member's_sign": {"agree": 6, "disagree": 0}, "on_each_pair's_order": {"agree": 14, "disagree": 0, "too_close_to_tell": 1}, "mean_difference": -3.17, "mean_absolute_difference_as_percent_of_the_mean_size": 2.5, "mean_absolute_difference_in_changes_between_members_as_percent_of_their_mean_size": 8.3}, "r²SCAN-D4 against ωB97M-V": {"on_each_member's_sign": {"agree": 6, "disagree": 0}, "on_each_pair's_order": {"agree": 14, "disagree": 0, "too_close_to_tell": 1}, "mean_difference": -12.6, "mean_absolute_difference_as_percent_of_the_mean_size": 10.0, "mean_absolute_difference_in_changes_between_members_as_percent_of_their_mean_size": 14.1}, "LC-ωPBE-D3(BJ) against ωB97M-V": {"on_each_member's_sign": {"agree": 6, "disagree": 0}, "on_each_pair's_order": {"agree": 14, "disagree": 0, "too_close_to_tell": 1}, "mean_difference": 5.55, "mean_absolute_difference_as_percent_of_the_mean_size": 4.4, "mean_absolute_difference_in_changes_between_members_as_percent_of_their_mean_size": 7.1}, "ωB97M-V in C-PCM against ωB97M-V": {"on_each_member's_sign": {"agree": 6, "disagree": 0}, "on_each_pair's_order": {"agree": 14, "disagree": 0, "too_close_to_tell": 1}, "mean_difference": 11.5, "mean_absolute_difference_as_percent_of_the_mean_size": 9.1, "mean_absolute_difference_in_changes_between_members_as_percent_of_their_mean_size": 12.9}, "CCSD(T) against ωB97M-V": {"on_each_member's_sign": {"agree": 5, "disagree": 0}, "on_each_pair's_order": {"agree": 10, "disagree": 0}, "mean_difference": 15.7, "mean_absolute_difference_as_percent_of_the_mean_size": 11.8, "mean_absolute_difference_in_changes_between_members_as_percent_of_their_mean_size": 4.7}}}, {"quantity": "the path's highest free energy above the separate reactants at 25 °C, in kJ/mol", "methods_and_checks": ["Each cluster is a free molecule, whose name gives the bond that breaks after a dash, or as atoms 1 and 2 of its SMILES, and one step's rate isn't a film's etch rate. The functionals' values are def2-TZVPD single points by PySCF 2.15.1, in SMD water unless another continuum is named, on B3LYP-D4's structures, which a learned potential proposed, and with B3LYP-D4's vibrations. Any CCSD(T) is Psi4 1.11's DLPNO, with MP2's correction to the basis limit and ωB97M-V's solvation. The separate reactants are the cluster alone, and the etchant with its waters, each at 1 mol/L but for water, which is pure. Every method's barrier is along the path whose top is the lowest found by ωB97M-V, though it may start from a minimum beside that path, and every method's highest free energy is on that same path, which needn't be the lowest by the other methods. These calculations missed their check against measurements. ωB97M-V's barriers are 13 kJ/mol (17%) off on average for molecules in water, and order 49 of 53 clearly different pairs rightly, but its differences are about as far off as the measured ones are large. Against films' etch rates it's 27 kJ/mol (30%) off for Si, Ge and their compounds, and 44 (54%) too low for metals' oxides. It orders only 24 of 35 clear pairs of films rightly, and wrongly makes nitride faster than silica in dilute HF, and Ge slower than Si in H₂O₂."], "members": [{"member": "no further water molecules", "ωB97M-V": 175.8, "PBE0-D3(BJ)": 174.8, "r²SCAN-D4": 162.8, "LC-ωPBE-D3(BJ)": 179.1, "CCSD(T)": 190.5, "ωB97M-V in C-PCM": 179.3}, {"member": "1 further water molecule", "ωB97M-V": 153.4, "PBE0-D3(BJ)": 150.2, "r²SCAN-D4": 139.0, "LC-ωPBE-D3(BJ)": 162.8, "CCSD(T)": 168.6, "ωB97M-V in C-PCM": 170.5}, {"member": "2 further water molecules", "ωB97M-V": 134.1, "PBE0-D3(BJ)": 125.5, "r²SCAN-D4": 113.3, "LC-ωPBE-D3(BJ)": 141.6, "CCSD(T)": 150.0, "ωB97M-V in C-PCM": 148.1}, {"member": "3 further water molecules", "ωB97M-V": 106.3, "PBE0-D3(BJ)": 106.4, "r²SCAN-D4": 97.0, "LC-ωPBE-D3(BJ)": 109.7, "CCSD(T)": 124.8, "ωB97M-V in C-PCM": 117.1}, {"member": "4 further water molecules", "ωB97M-V": 92.5, "PBE0-D3(BJ)": 89.0, "r²SCAN-D4": 85.7, "LC-ωPBE-D3(BJ)": 96.9, "CCSD(T)": 106.6, "ωB97M-V in C-PCM": 103.3}, {"member": "6 further water molecules", "ωB97M-V": 94.9, "PBE0-D3(BJ)": 92.1, "r²SCAN-D4": 83.7, "LC-ωPBE-D3(BJ)": 100.2, "ωB97M-V in C-PCM": 107.9}], "agreement": {"margin": 4.0, "all methods": {"on_each_member's_sign": {"agree": 6, "disagree": 0}, "on_each_pair's_order": {"agree": 14, "disagree": 0, "too_close_to_tell": 1}}, "PBE0-D3(BJ) against ωB97M-V": {"on_each_member's_sign": {"agree": 6, "disagree": 0}, "on_each_pair's_order": {"agree": 14, "disagree": 0, "too_close_to_tell": 1}, "mean_difference": -3.17, "mean_absolute_difference_as_percent_of_the_mean_size": 2.5, "mean_absolute_difference_in_changes_between_members_as_percent_of_their_mean_size": 8.3}, "r²SCAN-D4 against ωB97M-V": {"on_each_member's_sign": {"agree": 6, "disagree": 0}, "on_each_pair's_order": {"agree": 14, "disagree": 0, "too_close_to_tell": 1}, "mean_difference": -12.6, "mean_absolute_difference_as_percent_of_the_mean_size": 10.0, "mean_absolute_difference_in_changes_between_members_as_percent_of_their_mean_size": 14.1}, "LC-ωPBE-D3(BJ) against ωB97M-V": {"on_each_member's_sign": {"agree": 6, "disagree": 0}, "on_each_pair's_order": {"agree": 14, "disagree": 0, "too_close_to_tell": 1}, "mean_difference": 5.55, "mean_absolute_difference_as_percent_of_the_mean_size": 4.4, "mean_absolute_difference_in_changes_between_members_as_percent_of_their_mean_size": 7.1}, "ωB97M-V in C-PCM against ωB97M-V": {"on_each_member's_sign": {"agree": 6, "disagree": 0}, "on_each_pair's_order": {"agree": 14, "disagree": 0, "too_close_to_tell": 1}, "mean_difference": 11.5, "mean_absolute_difference_as_percent_of_the_mean_size": 9.1, "mean_absolute_difference_in_changes_between_members_as_percent_of_their_mean_size": 12.9}, "CCSD(T) against ωB97M-V": {"on_each_member's_sign": {"agree": 5, "disagree": 0}, "on_each_pair's_order": {"agree": 10, "disagree": 0}, "mean_difference": 15.7, "mean_absolute_difference_as_percent_of_the_mean_size": 11.8, "mean_absolute_difference_in_changes_between_members_as_percent_of_their_mean_size": 4.7}}}]}